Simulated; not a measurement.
{"formula": "Ba3BiPd2O9", "space_group": "C2/c", "property": "magnetic ground state among collinear orders", "method": {"name": "r²SCAN", "program": "dft", "known_error": "On oxides and halides that come out as metals without a U in our tests, it told rightly whether a magnet has a net moment or is an antiferromagnet in 25 of 44, and gave moments to 32 of 38 that have no magnetic order. Its competing phases and elements may have used any of our builds. Put on one zero, their energies agreed within 0.13 meV per atom in nine of ten, but about one magnetic run in fifty ended in another state."}, "notes": ["The values leave out spin–orbit coupling."], "values": {"magnetic_order": "none", "kind_of_order_is_decided_in_this_method": true, "net_moment_μB_per_formula_unit": 0.0}, "structure": {"cell": {"a": 5.876, "b": 10.144, "c": 14.818, "beta": 91.65}, "sites": [["Ba", "4e", 0, 0.0045, 0.25], ["Ba", "8f", 0.0108, 0.3342, 0.5961], ["Bi", "4a", 0, 0, 0], ["Pd", "8f", 0.0139, 0.3342, 0.1597], ["O", "4e", 0, 0.4869, 0.25], ["O", "8f", 0.0386, 0.1636, 0.0906], ["O", "8f", 0.2075, 0.4093, 0.4344], ["O", "8f", 0.216, 0.0893, 0.9031], ["O", "8f", 0.2256, 0.2616, 0.2589]], "relaxed_in": "r²SCAN", "starting_structure": "a guess, made by putting other elements into another crystal's structure, and relaxing or resizing it with learned potentials"}, "ground_state": {"method": "r²SCAN", "program": "dft", "energy_above_hull_meV_per_atom": 27}, "notes_on_the_results": {"notes": ["No lower state came from starting with parallel or opposed spins."]}}